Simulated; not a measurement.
{"formula": "Sr2Ga2SiO7", "space_group": "P2_1", "property": "elastic stiffness", "method": {"name": "r²SCAN, from the stresses under strains of about 1% with the atoms relaxed, at 0 K", "program": "dft", "known_error": "In our tests of r²SCAN on semiconductors and insulators without moments, the bulk modulus was typically 6% from the measured one (167 crystals), and the shear modulus 4%, mostly too high (57)."}, "notes": ["The constants are the independent ones, in Voigt's notation, with x along a and y in the plane of a and b.", "The first three moduli are a polycrystal's, as Hill's means of Reuss's and Voigt's bounds, and they give the sound speeds and the Debye temperature. The hydrostatic bulk modulus is a single crystal's, in the limit of zero pressure. The minimum conductivity is Cahill's estimate of what vibrations alone would carry in the same solid fully disordered, at high temperature, and isn't the crystal's.", "An elastically stable crystal can still have unstable vibrations.", "The remaining notes are on the crystal's structure and ground state.", "The gap in r²SCAN is typically 20 to 30% too narrow, by our tests."], "values": {"bulk_modulus_GPa": 98.9, "shear_modulus_GPa": 48.0, "young_modulus_GPa": 124, "poisson_ratio": 0.29, "elastically_stable": true, "elastic_constants_GPa": {"C11": 150, "C12": 59.3, "C13": 58.8, "C22": 179, "C23": 78.0, "C33": 176, "C44": 61.2, "C55": 40.5, "C66": 39.4, "C15": -0.1, "C25": 3.1, "C35": -2.6, "C46": -0.2}, "density_g_per_cm3": 4.47, "hydrostatic_bulk_modulus_GPa": 98.2, "bulk_modulus_bounds_GPa": [98.2, 99.7], "shear_modulus_bounds_GPa": [47.3, 48.8], "universal_anisotropy_index": 0.18, "bulk_over_shear_modulus": 2.06, "young_moduli_along_x_y_z_GPa": [123, 135, 134], "linear_compressibilities_along_x_y_z_per_TPa": [4.39, 2.85, 2.95], "longitudinal_sound_speed_km_per_s": 6.04, "transverse_sound_speed_km_per_s": 3.28, "mean_sound_speed_km_per_s": 3.66, "debye_temperature_K": 451, "minimum_lattice_thermal_conductivity_W_per_m_K": 1.2}, "structure": {"cell": {"a": 5.315, "b": 7.971, "c": 7.98, "beta": 90.33}, "sites": [["Sr", "2a", -0.0002, 0, 0.4043], ["Sr", "2a", 0.0168, 0.3218, 0.0779], ["Ga", "2a", 0.4714, 0.5239, 0.893], ["Ga", "2a", 0.4982, 0.6654, 0.2556], ["Si", "2a", 0.4515, 0.8078, 0.6088], ["O", "2a", 0.194, 0.0238, 0.1134], ["O", "2a", 0.2477, 0.3069, 0.3954], ["O", "2a", 0.2985, 0.3342, 0.8189], ["O", "2a", 0.3015, 0.5823, 0.087], ["O", "2a", 0.3097, 0.7487, 0.433], ["O", "2a", 0.3195, 0.9904, 0.6499], ["O", "2a", 0.3288, 0.6826, 0.7486]], "relaxed_in": "r²SCAN", "starting_structure": "a guess, made by putting other elements into another crystal's structure, and relaxing or resizing it with learned potentials"}, "ground_state": {"method": "r²SCAN", "program": "dft", "energy_above_hull_meV_per_atom": 0, "magnetic_order": "none"}, "run_times": {"this_property": ["r²SCAN relaxation in a fixed cell for the elastic constants, 9 runs (24 atoms, 54 k-points): from 16 s (2 steps) to 42 s (5 steps) on 16 vCPUs (AMD EPYC), summing to 4.6 min."]}}